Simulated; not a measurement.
{"series": "Reactions at a model of a silanol beside a fluoride (silica, as SiF(OH)(OSiH3)2), at its H–OSiF(OSiH3)2: oxidative addition", "what_changes": "the molecule", "about": "These values are gathered from the members' own records, and the series may have further members that aren't given here. A pair of members is compared in the methods that have both. The methods disagree on it if two put it in opposite orders, each by more than any stated margin, and it's otherwise too close to tell if one is within that margin. Signs are counted likewise. A percentage is null where the mean size is within the margin. Agreement between methods doesn't show that they're right.", "quantities": [{"quantity": "the reaction's enthalpy at 298 K, in kJ/mol", "methods_and_checks": ["Single points in def2-TZVPD in PySCF, on ωB97X-D3(BJ) structures (or in a few cases ωB97X-V's) that the learned potential OrbMol-v2 proposed, with harmonic thermal terms. Each is one reaction of free molecules in the gas, which was listed by rule, and the pair may react faster in another way. Against measurements on small molecules, ωB97M-V missed three of our five marks. Its reaction enthalpies are off by 7 kJ/mol on average (8%) in 27 cases with no transition metal, which passed, and by 20 (24%) in 14 with one, which missed. Its 16 rates of abstraction are off threefold on average, which passed. Its 12 other rates are off twentyfold, and their changes between like cases by 106%, which missed. The worst are its only two of transition metals: Ti(NMe2)4 with NH3 is ten million times too slow, for no known reason, and Fe(CO)4 with H2, which changes spin, 20,000 times too fast. Its 20 activation energies are off by 7 kJ/mol (42%), which missed. In that order CCSD(T), which lacks that Ti case, is off by 6%, 16%, elevenfold, eightfold and 21%. Four more cases have no calculated rate. Nearly all the rates are of silanes and germanes, and none is of Mo, W, Ru, Rh or Ir, nor of an exchange between centres, a silylation, an addition to an oxo or a transfer of O. The second reactant is a small molecule that stands for one site of a surface, and its other groups only cap the bonds that would go on into the solid. It's free in the gas, so it lacks the solid's stiffness, crowding and neighbouring sites, and a cap that bends round and binds can set a value or a trend. Each molecule is taken as a monomer, though some dimerise, as many of Al's do. No site's model was checked against a measurement on a surface. So a small difference between two sites may be chance."], "members": [{"member": "CoCp(CO) + SiF(OH)(OSiH3)2 → CoH(OSiF(OSiH3)2)Cp(CO) (Cp is cyclopentadienyl, C5H5) (CoCp(CO) as a triplet)", "note": "CoCp(CO) is a fragment of the precursor CoCp(CO)2, and the cost of making it is left out. Its own record has doubts.", "ωB97M-V": 2.6, "PW6B95-D3(BJ)": 12.5, "PBE0-D3(BJ)": 19.7, "r²SCAN-D4": -36.0}, {"member": "Mo(CO)5 + SiF(OH)(OSiH3)2 → MoH(OSiF(OSiH3)2)(CO)5", "note": "Mo(CO)5 is a fragment of the precursor Mo(CO)6, and the cost of making it is left out. Its own record has doubts.", "ωB97M-V": -36.2, "PW6B95-D3(BJ)": -10.7, "PBE0-D3(BJ)": -7.0, "r²SCAN-D4": -12.9}, {"member": "Mo(MeCp)(CO)(NO) + SiF(OH)(OSiH3)2 → MoH(OSiF(OSiH3)2)(MeCp)(CO)(NO) (MeCp is methylcyclopentadienyl, C6H7)", "note": "Mo(MeCp)(CO)(NO) is a fragment of the precursor Mo(MeCp)(CO)2(NO), and the cost of making it is left out. Its own record has doubts.", "ωB97M-V": -133.7, "PW6B95-D3(BJ)": -129.9, "PBE0-D3(BJ)": -125.7, "r²SCAN-D4": -139.4}, {"member": "Mo(cyclo[CH2CHCHCHCHCHCH])(CO)2 + SiF(OH)(OSiH3)2 → MoH(cyclo[CH2CHCHCHCHCHCH])(OSiF(OSiH3)2)(CO)2", "note": "Mo(cyclo[CH2CHCHCHCHCHCH])(CO)2 is a fragment of the precursor Mo(cyclo[CH2CHCHCHCHCHCH])(CO)3, and the cost of making it is left out. Its own record has doubts.", "ωB97M-V": -98.7, "PW6B95-D3(BJ)": -83.8, "PBE0-D3(BJ)": -75.5, "r²SCAN-D4": -84.6}, {"member": "MoCp2 + SiF(OH)(OSiH3)2 → MoH(OSiF(OSiH3)2)Cp2 (Cp is cyclopentadienyl, C5H5) (MoCp2 as a triplet)", "note": "MoCp2 is a fragment of the precursor MoH2Cp2, and the cost of making it is left out. Its own record has doubts.", "ωB97M-V": -125.1, "PW6B95-D3(BJ)": -137.9, "PBE0-D3(BJ)": -125.3, "r²SCAN-D4": -145.4}, {"member": "Ru(C2H5)Cp(CO) + SiF(OH)(OSiH3)2 → RuH(OSiF(OSiH3)2)(C2H5)Cp(CO) (Cp is cyclopentadienyl, C5H5)", "note": "Ru(C2H5)Cp(CO) is a fragment of the precursor Ru(C2H5)Cp(CO)2, and the cost of making it is left out. Its own record has doubts.", "ωB97M-V": 18.3, "PW6B95-D3(BJ)": 23.6, "PBE0-D3(BJ)": 22.0, "r²SCAN-D4": -0.7}, {"member": "Ru(tmm)(CO)2 + SiF(OH)(OSiH3)2 → RuH(OSiF(OSiH3)2)(tmm)(CO)2 (tmm is trimethylenemethane, C4H6)", "note": "Ru(tmm)(CO)2 is a fragment of the precursor Ru(tmm)(CO)3, and the cost of making it is left out. The pair has a bound form at -128 kJ/mol in ωB97M-V, far under both the free reactants and the products. Unless only a cap holds that, the molecule may stay on the site instead, or react in another way. In the product the new H bridges the metal and a ligand's carbon (C–H 1.48 Å, order 0.35), so it's no plain hydride. Its own record has other doubts.", "ωB97M-V": 37.5, "PW6B95-D3(BJ)": 40.4, "PBE0-D3(BJ)": 35.5, "r²SCAN-D4": 19.7}], "agreement": {"margin": 4.0, "all methods": {"on_each_member's_sign": {"agree": 5, "disagree": 1, "too_close_to_tell": 1}, "on_each_pair's_order": {"agree": 18, "disagree": 2, "too_close_to_tell": 1}}, "PW6B95-D3(BJ) against ωB97M-V": {"on_each_member's_sign": {"agree": 6, "disagree": 0, "too_close_to_tell": 1}, "on_each_pair's_order": {"agree": 20, "disagree": 1}, "mean_difference": 7.07, "mean_absolute_difference_as_percent_of_the_mean_size": 16.6, "mean_absolute_difference_in_changes_between_members_as_percent_of_their_mean_size": 16.1}, "PBE0-D3(BJ) against ωB97M-V": {"on_each_member's_sign": {"agree": 6, "disagree": 0, "too_close_to_tell": 1}, "on_each_pair's_order": {"agree": 19, "disagree": 0, "too_close_to_tell": 2}, "mean_difference": 11.3, "mean_absolute_difference_as_percent_of_the_mean_size": 18.4, "mean_absolute_difference_in_changes_between_members_as_percent_of_their_mean_size": 17.1}, "r²SCAN-D4 against ωB97M-V": {"on_each_member's_sign": {"agree": 5, "disagree": 0, "too_close_to_tell": 2}, "on_each_pair's_order": {"agree": 19, "disagree": 2}, "mean_difference": -9.14, "mean_absolute_difference_as_percent_of_the_mean_size": 30.7, "mean_absolute_difference_in_changes_between_members_as_percent_of_their_mean_size": 29.7}}}, {"quantity": "the enthalpy of the fastest path's highest saddle over the free reactants at 298 K, in kJ/mol", "methods_and_checks": ["Single points in def2-TZVPD in PySCF, on ωB97X-D3(BJ) structures (or in a few cases ωB97X-V's) that the learned potential OrbMol-v2 proposed, with harmonic thermal terms. Each is one reaction of free molecules in the gas, which was listed by rule, and the pair may react faster in another way. Against measurements on small molecules, ωB97M-V missed three of our five marks. Its reaction enthalpies are off by 7 kJ/mol on average (8%) in 27 cases with no transition metal, which passed, and by 20 (24%) in 14 with one, which missed. Its 16 rates of abstraction are off threefold on average, which passed. Its 12 other rates are off twentyfold, and their changes between like cases by 106%, which missed. The worst are its only two of transition metals: Ti(NMe2)4 with NH3 is ten million times too slow, for no known reason, and Fe(CO)4 with H2, which changes spin, 20,000 times too fast. Its 20 activation energies are off by 7 kJ/mol (42%), which missed. In that order CCSD(T), which lacks that Ti case, is off by 6%, 16%, elevenfold, eightfold and 21%. Four more cases have no calculated rate. Nearly all the rates are of silanes and germanes, and none is of Mo, W, Ru, Rh or Ir, nor of an exchange between centres, a silylation, an addition to an oxo or a transfer of O. The second reactant is a small molecule that stands for one site of a surface, and its other groups only cap the bonds that would go on into the solid. It's free in the gas, so it lacks the solid's stiffness, crowding and neighbouring sites, and a cap that bends round and binds can set a value or a trend. Each molecule is taken as a monomer, though some dimerise, as many of Al's do. No site's model was checked against a measurement on a surface. So a small difference between two sites may be chance."], "members": [{"member": "CoCp(CO) + SiF(OH)(OSiH3)2 → CoH(OSiF(OSiH3)2)Cp(CO) (Cp is cyclopentadienyl, C5H5) (CoCp(CO) as a triplet)", "note": "CoCp(CO) is a fragment of the precursor CoCp(CO)2, and the cost of making it is left out. Its own record has doubts.", "ωB97M-V": 82.9, "PW6B95-D3(BJ)": 85.2, "PBE0-D3(BJ)": 86.6, "r²SCAN-D4": 28.4}, {"member": "Mo(CO)5 + SiF(OH)(OSiH3)2 → MoH(OSiF(OSiH3)2)(CO)5", "note": "Mo(CO)5 is a fragment of the precursor Mo(CO)6, and the cost of making it is left out. Its own record has doubts.", "ωB97M-V": 62.6, "PW6B95-D3(BJ)": 70.2, "PBE0-D3(BJ)": 71.9, "r²SCAN-D4": 61.8}, {"member": "Mo(MeCp)(CO)(NO) + SiF(OH)(OSiH3)2 → MoH(OSiF(OSiH3)2)(MeCp)(CO)(NO) (MeCp is methylcyclopentadienyl, C6H7)", "note": "Mo(MeCp)(CO)(NO) is a fragment of the precursor Mo(MeCp)(CO)2(NO), and the cost of making it is left out. Its own record has doubts.", "ωB97M-V": -29.7, "PW6B95-D3(BJ)": -35.8, "PBE0-D3(BJ)": -42.3, "r²SCAN-D4": -54.1}, {"member": "Mo(cyclo[CH2CHCHCHCHCHCH])(CO)2 + SiF(OH)(OSiH3)2 → MoH(cyclo[CH2CHCHCHCHCHCH])(OSiF(OSiH3)2)(CO)2", "note": "Mo(cyclo[CH2CHCHCHCHCHCH])(CO)2 is a fragment of the precursor Mo(cyclo[CH2CHCHCHCHCHCH])(CO)3, and the cost of making it is left out. Its own record has doubts.", "ωB97M-V": -12.7, "PW6B95-D3(BJ)": -14.3, "PBE0-D3(BJ)": -20.4, "r²SCAN-D4": -33.5}, {"member": "MoCp2 + SiF(OH)(OSiH3)2 → MoH(OSiF(OSiH3)2)Cp2 (Cp is cyclopentadienyl, C5H5) (MoCp2 as a triplet)", "note": "MoCp2 is a fragment of the precursor MoH2Cp2, and the cost of making it is left out. Its own record has doubts.", "ωB97M-V": 22.5, "PW6B95-D3(BJ)": 4.2, "PBE0-D3(BJ)": 15.6, "r²SCAN-D4": 3.2}, {"member": "Ru(C2H5)Cp(CO) + SiF(OH)(OSiH3)2 → RuH(OSiF(OSiH3)2)(C2H5)Cp(CO) (Cp is cyclopentadienyl, C5H5)", "note": "Ru(C2H5)Cp(CO) is a fragment of the precursor Ru(C2H5)Cp(CO)2, and the cost of making it is left out. Its own record has doubts.", "ωB97M-V": 64.6, "PW6B95-D3(BJ)": 66.1, "PBE0-D3(BJ)": 61.9, "r²SCAN-D4": 41.2}, {"member": "Ru(chd)(CO)2 + SiF(OH)(OSiH3)2 → RuH(OSiF(OSiH3)2)(chd)(CO)2 (chd is 1,3-cyclohexadiene, C6H8)", "note": "Ru(chd)(CO)2 is a fragment of the precursor Ru(chd)(CO)3, and the cost of making it is left out. Its own record has doubts.", "ωB97M-V": 55.2, "PW6B95-D3(BJ)": 66.4, "PBE0-D3(BJ)": 64.5, "r²SCAN-D4": 52.9}, {"member": "Ru(tmm)(CO)2 + SiF(OH)(OSiH3)2 → RuH(OSiF(OSiH3)2)(tmm)(CO)2 (tmm is trimethylenemethane, C4H6)", "note": "Ru(tmm)(CO)2 is a fragment of the precursor Ru(tmm)(CO)3, and the cost of making it is left out. Its own record has doubts.", "ωB97M-V": 65.5, "PW6B95-D3(BJ)": 69.9, "PBE0-D3(BJ)": 63.9, "r²SCAN-D4": 48.6}], "agreement": {"margin": 4.0, "all methods": {"on_each_member's_sign": {"agree": 7, "disagree": 0, "too_close_to_tell": 1}, "on_each_pair's_order": {"agree": 18, "disagree": 6, "too_close_to_tell": 4}}, "PW6B95-D3(BJ) against ωB97M-V": {"on_each_member's_sign": {"agree": 8, "disagree": 0}, "on_each_pair's_order": {"agree": 22, "disagree": 0, "too_close_to_tell": 6}, "mean_difference": 0.125, "mean_absolute_difference_as_percent_of_the_mean_size": 13.4, "mean_absolute_difference_in_changes_between_members_as_percent_of_their_mean_size": 22.4}, "PBE0-D3(BJ) against ωB97M-V": {"on_each_member's_sign": {"agree": 8, "disagree": 0}, "on_each_pair's_order": {"agree": 23, "disagree": 0, "too_close_to_tell": 5}, "mean_difference": -1.15, "mean_absolute_difference_as_percent_of_the_mean_size": 13.6, "mean_absolute_difference_in_changes_between_members_as_percent_of_their_mean_size": 20.7}, "r²SCAN-D4 against ωB97M-V": {"on_each_member's_sign": {"agree": 7, "disagree": 0, "too_close_to_tell": 1}, "on_each_pair's_order": {"agree": 19, "disagree": 6, "too_close_to_tell": 3}, "mean_difference": -20.3, "mean_absolute_difference_as_percent_of_the_mean_size": 41.0, "mean_absolute_difference_in_changes_between_members_as_percent_of_their_mean_size": 38.6}}}]}